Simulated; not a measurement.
{"series": "Pairs of N on a site of O with a defect on a site of Mg in rock-salt MgO, at the charge +2", "what_changes": "the partner", "about": "These values are gathered from the members' own records, and the series may have further members that aren't given here. A pair of members is compared in the methods that have both. The methods disagree on it if two put it in opposite orders, each by more than any stated margin, and it's otherwise too close to tell if one is within that margin. Signs are counted likewise. A percentage is null where the mean size is within the margin. Agreement between methods doesn't show that they're right.", "quantities": [{"quantity": "the relaxation volume with the Fermi level tied to the conduction band's edge, in Å³", "methods_and_checks": ["Plane-wave PAW DFT, from supercells' stresses, with each method on its own lattice. Against measurements, and as a share of their mean size, HSE06 missed the volumes of 12 dopants in Si, Ge, GaAs and diamond by 20% on average, the pressure shifts of 16 levels in Si, Ge, GaAs and InP by 19%, and the traceless dipoles of 6 defects in Si and diamond by 26%, with every clear sign right. Most of those levels' shifts are largely the band's own. No other host was checked, and so no oxide or nitride."], "members": [{"member": "Al on a site of Mg", "note": "In the search this pair lay above its separated parts at every Fermi level, so it isn't bound, and would last only while they can't move.", "HSE06": 23.4, "DD-r²SCAN": 23.6, "r²SCAN": 22.2}, {"member": "Ga on a site of Mg", "note": "In the search this pair lay above its separated parts at every Fermi level, so it isn't bound, and would last only while they can't move.", "HSE06": 26.2, "DD-r²SCAN": 26.2, "r²SCAN": 24.8}, {"member": "Sc on a site of Mg", "note": "In the search this pair lay above its separated parts at every Fermi level, so it isn't bound, and would last only while they can't move.", "HSE06": 31.3, "DD-r²SCAN": 31.8, "r²SCAN": 30.1}], "agreement": {"margin": 0.7, "all methods": {"on_each_member's_sign": {"agree": 3, "disagree": 0}, "on_each_pair's_order": {"agree": 3, "disagree": 0}}, "DD-r²SCAN against HSE06": {"on_each_member's_sign": {"agree": 3, "disagree": 0}, "on_each_pair's_order": {"agree": 3, "disagree": 0}, "mean_difference": 0.233, "mean_absolute_difference_as_percent_of_the_mean_size": 0.9, "mean_absolute_difference_in_changes_between_members_as_percent_of_their_mean_size": 6.3}, "r²SCAN against HSE06": {"on_each_member's_sign": {"agree": 3, "disagree": 0}, "on_each_pair's_order": {"agree": 3, "disagree": 0}, "mean_difference": -1.27, "mean_absolute_difference_as_percent_of_the_mean_size": 4.7, "mean_absolute_difference_in_changes_between_members_as_percent_of_their_mean_size": 2.5}}}]}